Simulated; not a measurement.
{"material": "amorphous Si₇₀Al₁₆La₁₄ oxynitride with 40% N", "family": "silicate, aluminate and oxynitride glasses", "design": {"Al": 16, "Mg": 0, "Sr": 0, "La": 14, "Y": 0, "Sc": 0, "Ta": 0, "Ti": 0, "nitrogen": 40}, "nominal_atomic_percent": {"Si": 27.54, "Al": 6.29, "La": 5.51, "O": 36.39, "N": 24.26}, "method": "One small cell of this glass, which a learned potential quenched from the melt. r²SCAN in the DFT code relaxed the atoms without spin, in a cell whose volume the potential had set, and HSE06 was run on the result. A gap lies between a cell's highest filled and lowest empty levels at Γ, so tail and defect states count. The formation energy is from the elements' crystals and O₂ and N₂ molecules, with no correction. The quench is many orders of magnitude faster than any real melt's, and the glass has no hydrogen or pores, so a deposited film may be denser or lighter. This composition may crystallise, unmix or lose nitrogen when it is really melted.", "check_against_measurements": "None of these values has been checked against measurements.", "atoms_in_the_cell": {"Al": 5, "La": 4, "N": 19, "O": 29, "Si": 22}, "shows_crystalline_order": false, "formation_energy_ev_per_atom": -2.232, "r2scan_gap_ev": 3.114, "hse06_gap_ev": 4.483, "relaxation": {"converged": true, "steps": 7, "energy_change_ev": -0.178, "largest_force_left_ev_per_angstrom": 0.054}, "structure_from_the_learned_potential": {"cubic_cell_side_angstrom": 10.059, "positions_angstrom": {"Al": [[9.353, 6.968, 3.556], [6.138, 4.213, 8.49], [8.447, 4.333, 1.953], [3.791, 3.563, 0.95], [8.941, 2.106, 8.779]], "La": [[2.06, 3.974, 7.861], [8.459, 9.742, 1.332], [4.276, 7.182, 0.593], [2.265, 9.856, 6.405]], "N": [[8.411, 7.743, 9.303], [3.332, 9.832, 0.937], [2.703, 4.065, 3.554], [0.803, 9.73, 0.682], [0.873, 6.086, 7.613], [0.371, 0.943, 5.42], [5.301, 4.841, 4.256], [9.806, 8.692, 6.792], [4.908, 9.829, 3.188], [7.313, 2.873, 8.951], [1.87, 7.686, 5.558], [1.568, 1.622, 2.478], [1.051, 6.283, 3.339], [7.702, 0.181, 5.466], [0.427, 4.059, 5.156], [7.093, 8.42, 7.312], [3.755, 7.027, 3.442], [4.137, 2.205, 2.131], [8.344, 2.902, 5.155]], "O": [[8.436, 5.247, 3.512], [6.005, 1.013, 0.74], [8.947, 7.463, 1.869], [6.063, 7.982, 4.825], [7.1, 3.304, 1.621], [2.101, 3.38, 0.36], [2.314, 8.328, 8.817], [5.097, 4.108, 7.033], [9.34, 6.378, 5.406], [8.674, 5.267, 0.52], [10.005, 2.726, 7.457], [5.958, 1.958, 4.495], [0.216, 3.864, 2.329], [9.743, 2.29, 0.32], [5.066, 3.406, 9.804], [5.026, 10.005, 5.937], [3.351, 1.524, 4.665], [1.94, 8.998, 3.241], [6.254, 5.945, 8.761], [8.714, 0.329, 8.718], [2.963, 5.775, 9.132], [2.297, 0.836, 8.505], [6.002, 7.639, 2.117], [5.685, 8.378, 9.508], [7.37, 5.037, 6.09], [4.222, 5.074, 1.7], [8.105, 1.155, 2.985], [9.366, 8.679, 4.06], [0.774, 6.768, 0.187]], "Si": [[1.676, 6.775, 8.901], [4.039, 5.253, 3.338], [2.131, 9.787, 9.672], [6.485, 9.121, 5.923], [7.564, 1.59, 4.43], [9.888, 2.501, 5.769], [5.856, 4.628, 5.71], [1.106, 4.63, 3.662], [9.348, 9.673, 5.341], [4.843, 0.816, 4.533], [6.745, 7.487, 8.717], [6.471, 2.587, 0.329], [8.624, 8.92, 8.016], [0.461, 7.122, 6.346], [4.648, 0.657, 1.67], [2.132, 7.473, 3.909], [5.21, 8.082, 3.422], [1.831, 10.016, 1.982], [0.895, 2.702, 1.285], [2.917, 2.377, 3.288], [9.214, 6.76, 0.415], [8.712, 4.69, 5.1]]}}, "structure_relaxed_by_dft": {"cubic_cell_side_angstrom": 10.059, "positions_angstrom": {"Al": [[9.344, 6.981, 3.532], [6.163, 4.18, 8.474], [8.461, 4.306, 1.935], [3.811, 3.585, 0.954], [8.967, 2.072, 8.764]], "La": [[1.985, 4.075, 7.729], [8.379, 9.717, 1.359], [4.241, 7.241, 0.612], [2.258, 9.843, 6.424]], "N": [[8.422, 7.704, 9.281], [3.322, 9.858, 0.958], [2.706, 4.089, 3.55], [0.786, 9.692, 0.73], [0.821, 6.122, 7.634], [0.363, 0.932, 5.398], [5.324, 4.902, 4.267], [9.799, 8.686, 6.774], [4.908, 9.856, 3.208], [7.333, 2.837, 8.94], [1.864, 7.649, 5.563], [1.578, 1.623, 2.5], [1.039, 6.302, 3.314], [7.704, 0.192, 5.498], [0.455, 4.084, 5.18], [7.076, 8.401, 7.322], [3.764, 7.046, 3.435], [4.178, 2.237, 2.166], [8.373, 2.917, 5.086]], "O": [[8.451, 5.242, 3.492], [6.0, 1.009, 0.742], [8.923, 7.457, 1.852], [6.073, 7.995, 4.827], [7.116, 3.277, 1.619], [2.13, 3.367, 0.389], [2.336, 8.307, 8.856], [5.127, 4.076, 7.011], [9.324, 6.38, 5.38], [8.688, 5.257, 0.517], [10.007, 2.723, 7.421], [5.953, 1.995, 4.551], [0.219, 3.849, 2.326], [9.772, 2.282, 0.307], [5.088, 3.412, 9.814], [5.007, 10.005, 5.935], [3.348, 1.56, 4.69], [1.962, 9.015, 3.277], [6.262, 5.908, 8.752], [8.719, 0.303, 8.708], [2.927, 5.744, 9.103], [2.202, 0.785, 8.506], [6.018, 7.719, 2.116], [5.708, 8.334, 9.531], [7.394, 4.999, 6.095], [4.25, 5.1, 1.701], [8.047, 1.11, 3.005], [9.338, 8.69, 4.034], [0.787, 6.767, 0.21]], "Si": [[1.668, 6.773, 8.919], [4.055, 5.281, 3.325], [2.096, 9.775, 9.704], [6.481, 9.131, 5.94], [7.544, 1.591, 4.446], [9.892, 2.492, 5.732], [5.886, 4.604, 5.699], [1.1, 4.65, 3.647], [9.336, 9.671, 5.327], [4.838, 0.846, 4.554], [6.757, 7.446, 8.72], [6.485, 2.572, 0.319], [8.618, 8.899, 8.012], [0.434, 7.12, 6.327], [4.649, 0.674, 1.683], [2.139, 7.478, 3.908], [5.224, 8.11, 3.432], [1.831, 10.015, 2.009], [0.916, 2.69, 1.283], [2.927, 2.399, 3.292], [9.229, 6.75, 0.414], [8.721, 4.701, 5.082]]}}, "run_times": ["a learned potential's quench at 7 K/ps in LAMMPS, 4 melts to a run, 4 runs (399 atoms): 4,618 to 5,769 s each on 4 vCPUs (AMD EPYC).", "a learned potential's quench of 6 small cells in LAMMPS (79 atoms): 244 s on 4 vCPUs (AMD EPYC).", "r²SCAN relaxation, 6 runs (79 to 81 atoms): 35 to 121 s each on 16 vCPUs (AMD EPYC, Intel Xeon).", "r²SCAN single point, 6 runs (79 to 81 atoms): 6 to 18 s each on 16 vCPUs (AMD EPYC, Intel Xeon).", "HSE06 single point, 6 runs (79 to 81 atoms): 13 to 30 s each on 16 vCPUs (AMD EPYC)."]}